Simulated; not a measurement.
{"material": "Pnma ZrGe(110) on I-42d MgGeAs₂(110)", "family": "metals on semiconductors and insulators", "design": {"substrate": "MgGeAs2", "film": "ZrGe", "fit": 1}, "method": "One abrupt interface between two stoichiometric slabs in vacuum, at 0 K, with the film strained to the substrate. Indices are on the axes of each space group's standard setting. Each crystal was relaxed beforehand in r²SCAN+rVV10 in VASP. The learned potential PET-MAD ranked its faces and endings, and with D3 chose the arrangement, and but for magnetic metals and some other magnets set the film's thinning and inner displacements and each slab's far face, which DFT holds as they are. r²SCAN+rVV10 in our DFT code (PAW, 480 eV, dipole correction) relaxed up to 6 Å on each side of the interface, and the same atoms of each slab alone, for up to three pairs of endings. The values are those of the pair with the highest work of separation less the cost of its two cuts, which is the potential's less what the bare slabs gain in DFT. Band edges are those of the unstrained bulk crystals in HSE06, plus any spin–orbit shift from r²SCAN in VASP, lined up by the atoms' potentials in each slab's middle, and followed to the interface along any field there.", "check_against_measurements": {"summary": "The barriers were compared with published measurements on 249 pairs, whatever face was measured and with a pair's two barriers related by its measured gap, and were 0.45 eV off for electrons and 0.53 for holes (root mean square), with the largest misses on wide gaps. Their differences between two substrates under one metal beat predicting none, though for electrons only narrowly without the gaps of over 5 eV, but those between two metals on one substrate didn't: they were 0.44 eV off against 0.38, though 70% of those measured at 0.2 eV or more had the right sign. The works were compared with those of 62 pairs, mostly from liquid drops on ceramics or glass and then raised by 28% (the median by which the solid metals' calculated surface energies exceed their liquids' measured surface tensions), and were 0.76 J/m² too high on average, most of all on nitrides, SiC and diamond, and their differences were worse than predicting none (1.04 against 0.54 J/m²). The dipole is unchecked. Where two metals' barriers were calculated to differ by 0.65 eV or more, the measured difference was typically a third of that, so a ranking of metals is the calculation's, and may not hold in real contacts. The 25 electron barriers that were calculated at 0.6 eV or less, with 1.5 eV or more for holes, were 0.5 eV too low on average. About a fifth of the library was added after this comparison: most of its magnets, ordered alloys and semimetals, every crystal of over 24 atoms, and those with Pr, Nd or a noble gas. Eleven electron barriers with those metals, seven of them Cr's, were then 0.77 eV off, or 0.43 without Cr on BN, which was 2.2 eV too low. Three more were stopped unfinished.", "properties": {"electron barrier": {"bar": "missed, with an error in a change of substrate of 0.63 eV, against a bar of 0.40 and 1.31 for predicting no change", "least_change_taken_as_resolved": "0.65 eV"}, "hole barrier": {"bar": "missed, with an error in a change of substrate of 0.80 eV, against a bar of 0.40 and 1.71 for predicting no change", "least_change_taken_as_resolved": "0.8 eV"}}, "failed": {"a barrier's change between two metals on one substrate": "an error of 0.44 eV, against a bar of 0.40 and 0.38 for predicting no change", "work of separation": "an error in a change of 1.04 J/m², against a bar of 0.45 and 0.54 for predicting no change"}}, "known_limit": "Against measurements of liquid metals on crystals with a gap, this method's works of separation did worse than predicting no change. They are those of ideal, clean faces, and can be many times the measured ones, above all on diamond, SiC and nitrides. Our DFT code often warns that a k-mesh, which is shifted off Γ, lacks the crystal's symmetry. For 107 bulk crystals with that warning, the HSE06 gaps were within 0.1 eV of VASP's. Its effect on the slabs is untested.", "warnings": ["Nothing tests how far the two crystals would react in time, or whether this interface could be grown. Other faces, endings or oxygen contents can give very different values."], "caution": "Some of these results are doubtful; see the notes after them.", "substrate": {"formula": "MgGeAs2", "space_group": "I-42d", "lattice_lengths_A": [5.944, 5.944, 11.071], "face": "(110)", "cells_in_the_ending": 1, "outer_planes_before_relaxing": "MgGeAs₂, MgGeAs₂ at 2.2 Å", "on_the_relaxed_bare_face": "each element's outermost atom lies at a depth of 0.0 Å for As, 0.8 Å for Mg and 0.9 Å for Ge", "hse06_gap_eV": 1.51, "r2scan_rvv10_gap_without_spin_orbit_coupling_eV": 1.25, "spin_orbit_coupling_included": true, "bare_ionisation_energy_eV": 5.35, "bare_electron_affinity_eV": 3.84}, "film": {"formula": "ZrGe", "space_group": "Pnma", "lattice_lengths_A": [7.081, 3.903, 5.399], "face": "(110)", "cells_in_the_ending": 1, "outer_planes_before_relaxing": "Ge, Zr at 0.4 Å, Zr at 0.9 Å, Ge at 1.4 Å", "on_the_relaxed_bare_face": "each element's outermost atom lies at a depth of 0.0 Å for Ge and 0.6 Å for Zr", "note": "The lattice lengths are the unstrained crystal's, and the bare levels the strained film's.", "bare_work_function_eV": 4.07}, "fit": "2 cells of ZrGe(110) on 2 of MgGeAs₂(110), with [1-10] along [1-10], in 93.1 Å² and 144 atoms; the film is strained by +4.0% and +2.5% in the plane and −1.4% along its normal", "values": {"electron_barrier_eV": 0.76, "hole_barrier_eV": 0.75, "work_of_separation_J_per_m2": 1.5, "shortest_distance_across_A": 2.4, "interface_dipole_eV": -0.53}, "standard_errors": {"work_of_separation_J_per_m2": 0.03, "electron_barrier_eV": 0.12, "hole_barrier_eV": 0.12, "interface_dipole_eV": 0.02, "shortest_distance_across_A": 0.04}, "definitions": {"electron_barrier_eV": "The substrate's conduction edge less the Fermi level.", "hole_barrier_eV": "The Fermi level less the substrate's valence edge.", "work_of_separation_J_per_m2": "The energy to part the interface into two relaxed slabs, with the film still strained.", "shortest_distance_across_A": "The shortest distance between an atom of the substrate and one of the film.", "interface_dipole_eV": "How far joining raises the film's levels against the substrate's, from where a common vacuum level puts them.", "standard_errors": "Rough allowances for tied endings, a field in a slab, charge in r²SCAN's bands or a semimetal's gap on the k-mesh. They aren't statistical, and leave out the method's own error."}, "search": ["the learned potential PET-MAD, with D3's dispersion, relaxed 64 placings of 2 pairs of endings, and has a work of separation of 1.66 J/m² for this one", "MgGeAs₂ ends, before relaxing and in one cell of its face, in MgGeAs₂, MgGeAs₂ at 2.2 Å", "ZrGe ends, before relaxing and in one cell of its face, in Ge, Zr at 0.4 Å, Zr at 0.9 Å, Ge at 1.4 Å"], "other_endings": ["in the same DFT with ZrGe ending in Zr, Ge at 0.4 Å, Ge at 0.8 Å, Zr at 1.2 Å, which ranks 0.05 J/m² behind: electron barrier 0.52 eV, hole barrier 1.00 eV, dipole −0.57 eV and work of separation 1.43 J/m², with a bare work function of 3.78 eV for ZrGe and Ge–As nearest across (its joined cell's furthest atom, of As, moved 0.92 Å)", "another pair of endings ties with the first, in this ranking or in the potential's alone, so its values could have come first"], "bonding": "shortest distance across 2.40 Å (Ge–As, the film's atom first); contacts within 1.17 times their covalent radii and 0.7 Å of both atoms' shortest: Ge–As 2.1 per nm² at 2.40–2.49 Å, Ge–Ge 1.1 per nm² at 2.59 Å, Zr–As 6.4 per nm² at 2.63–3.32 Å, Ge–Mg 2.1 per nm² at 2.79–2.87 Å, Zr–Ge 5.4 per nm² at 2.85–3.01 Å, Zr–Mg 2.1 per nm² at 3.20–3.36 Å", "structure": {"cell_A": [[5.084, 6.695, 0.0], [-8.817, 6.695, 0.0], [0.0, 0.0, 48.0]], "symbols": "As Mg Ge As As Mg Ge As As Mg Ge As As Mg Ge As As Mg Ge As As Mg Ge As As Mg Ge As As Mg Ge As As Mg Ge As As Mg Ge As As Mg Ge As As Mg Ge As As Mg Ge As As Mg Ge As As Mg Ge As As Mg Ge As As Mg Ge As As Mg Ge As As Mg Ge As As Mg Ge As As Mg Ge As As Mg Ge As Ge Zr Zr Ge Ge Zr Zr Ge Ge Zr Zr Ge Ge Zr Zr Ge Ge Zr Zr Ge Ge Zr Zr Ge Ge Zr Zr Ge Ge Zr Zr Ge Ge Zr Zr Ge Ge Zr Zr Ge Ge Zr Zr Ge Ge Zr Zr Ge Ge Zr Zr Ge Ge Zr Zr Ge", "substrate_atoms": 88, "positions_from_the_learned_potential_A": [[-6.35, 7.33, 6.98], [-6.0, 9.78, 7.75], [-1.38, 6.54, 7.84], [-3.6, 10.88, 7.35], [-2.93, 7.57, 9.35], [1.56, 6.7, 9.37], [-0.91, 3.31, 9.47], [1.39, 4.11, 9.64], [-3.94, 10.78, 11.49], [-1.88, 6.69, 11.61], [-6.25, 10.05, 11.62], [-6.37, 7.61, 11.67], [1.5, 4.27, 13.6], [-0.93, 3.35, 13.7], [1.61, 6.7, 13.7], [-3.03, 7.45, 13.81], [-6.51, 7.45, 15.7], [-6.28, 10.04, 15.8], [-1.87, 6.7, 15.8], [-3.84, 10.96, 15.91], [-2.91, 7.61, 17.8], [1.61, 6.7, 17.91], [-0.93, 3.35, 17.91], [1.38, 4.1, 18.01], [-3.96, 10.8, 19.9], [-1.87, 6.7, 20.01], [-6.28, 10.04, 20.01], [-6.38, 7.61, 20.11], [1.5, 4.27, 22.01], [-0.93, 3.35, 22.11], [1.61, 6.7, 22.11], [-3.03, 7.45, 22.21], [-6.61, 7.53, 24.04], [2.37, 3.41, 24.36], [-1.8, 6.65, 24.18], [-4.0, 10.99, 24.19], [-2.92, 7.62, 26.09], [1.75, 6.54, 26.49], [-0.9, 3.39, 26.45], [1.45, 3.91, 26.93], [-4.2, 10.95, 27.78], [-8.07, 6.61, 28.23], [1.46, 2.67, 29.13], [-5.5, 7.08, 28.85], [0.6, 7.33, 6.98], [0.95, 9.78, 7.75], [-8.33, 6.54, 7.84], [-1.73, 4.19, 7.35], [-1.06, 0.88, 9.35], [-5.39, 6.7, 9.37], [-2.78, 10.01, 9.47], [-0.48, 10.81, 9.64], [-2.07, 4.09, 11.49], [5.07, 6.69, 11.61], [-4.39, 3.35, 11.62], [0.58, 7.61, 11.67], [-5.45, 4.27, 13.6], [-2.8, 10.04, 13.7], [-5.34, 6.7, 13.7], [3.92, 7.45, 13.81], [0.44, 7.45, 15.7], [0.68, 10.04, 15.8], [-3.73, 13.39, 15.8], [-1.97, 4.27, 15.91], [-1.04, 0.92, 17.8], [-5.34, 6.7, 17.91], [-2.8, 10.04, 17.91], [-0.49, 10.8, 18.01], [-2.1, 4.1, 19.9], [-3.73, 13.39, 20.01], [0.68, 10.04, 20.01], [0.57, 7.61, 20.11], [-5.45, 4.27, 22.01], [-2.8, 10.04, 22.11], [-5.34, 6.7, 22.11], [3.92, 7.45, 22.21], [0.56, 7.32, 24.2], [0.75, 9.95, 24.16], [5.01, 6.73, 24.24], [-1.91, 4.23, 24.39], [-0.92, 0.92, 26.38], [-5.42, 6.88, 26.21], [-2.79, 10.07, 26.05], [-0.54, 10.97, 26.15], [-2.2, 3.8, 28.55], [-2.79, 6.43, 28.46], [0.37, 10.15, 28.25], [-0.11, 7.66, 27.95], [-0.37, 7.02, 41.02], [-2.16, 9.18, 40.38], [-2.9, 6.03, 39.85], [-4.68, 8.13, 39.89], [-4.57, 3.79, 39.52], [-6.32, 6.18, 38.79], [0.15, 7.78, 38.38], [-1.65, 10.23, 37.96], [-1.56, 5.65, 37.58], [-3.19, 7.95, 37.21], [-4.03, 4.45, 36.73], [-5.58, 6.74, 36.26], [-0.47, 8.92, 35.95], [-2.26, 11.37, 35.52], [-0.98, 6.31, 35.02], [-2.79, 8.74, 34.64], [-2.75, 4.26, 34.25], [-4.34, 6.54, 33.77], [-0.07, 9.76, 33.4], [-6.75, 5.33, 32.93], [-1.64, 7.48, 32.69], [-3.45, 9.92, 32.25], [-2.11, 4.88, 31.62], [-3.67, 7.3, 31.0], [1.34, 9.43, 31.02], [-5.48, 4.99, 30.56], [-1.07, 8.44, 30.26], [-2.82, 10.55, 29.7], [-4.78, 10.37, 41.02], [2.24, 5.83, 40.38], [1.51, 2.68, 39.85], [-0.28, 4.79, 39.89], [-0.17, 0.44, 39.52], [-1.91, 2.83, 38.79], [-4.26, 11.13, 38.38], [2.76, 6.88, 37.96], [-5.97, 9.0, 37.58], [1.22, 4.6, 37.21], [0.38, 1.11, 36.73], [-1.17, 3.39, 36.26], [3.94, 5.58, 35.95], [2.15, 8.03, 35.52], [-5.39, 9.66, 35.02], [1.62, 5.39, 34.62], [-7.16, 7.59, 34.23], [0.09, 3.17, 33.81], [4.31, 6.37, 33.37], [-2.27, 1.96, 32.94], [2.75, 4.11, 32.58], [0.97, 6.59, 32.24], [-6.44, 8.18, 31.53], [0.51, 4.06, 31.12], [-3.26, 12.82, 30.93], [-1.04, 1.84, 30.41], [3.17, 4.88, 30.01], [1.66, 7.21, 29.64]], "relaxed_positions_A": [[-6.35, 7.33, 6.98], [-6.0, 9.78, 7.75], [-1.38, 6.54, 7.84], [-3.6, 10.88, 7.35], [-2.93, 7.57, 9.35], [1.56, 6.7, 9.37], [-0.91, 3.31, 9.47], [1.39, 4.11, 9.64], [-3.94, 10.78, 11.49], [-1.88, 6.69, 11.61], [-6.25, 10.05, 11.62], [-6.37, 7.61, 11.67], [1.5, 4.27, 13.6], [-0.93, 3.35, 13.7], [1.61, 6.7, 13.7], [-3.03, 7.45, 13.81], [-6.51, 7.45, 15.7], [-6.28, 10.04, 15.8], [-1.87, 6.7, 15.8], [-3.84, 10.96, 15.91], [-2.91, 7.61, 17.8], [1.61, 6.7, 17.91], [-0.93, 3.35, 17.91], [1.38, 4.1, 18.01], [-3.96, 10.8, 19.9], [-1.87, 6.7, 20.01], [-6.28, 10.04, 20.01], [-6.38, 7.61, 20.11], [1.5, 4.27, 22.01], [-0.93, 3.35, 22.11], [1.61, 6.7, 22.11], [-3.03, 7.45, 22.21], [-6.6, 7.54, 24.04], [2.38, 3.43, 24.37], [-1.82, 6.65, 24.19], [-3.98, 11.0, 24.19], [-2.92, 7.63, 26.11], [1.72, 6.5, 26.45], [-0.89, 3.38, 26.43], [1.47, 3.88, 26.93], [-4.17, 10.96, 27.8], [-8.17, 6.65, 28.2], [1.43, 2.65, 29.18], [-5.56, 6.99, 28.88], [0.6, 7.33, 6.98], [0.95, 9.78, 7.75], [-8.33, 6.54, 7.84], [-1.73, 4.19, 7.35], [-1.06, 0.88, 9.35], [-5.39, 6.7, 9.37], [-2.78, 10.01, 9.47], [-0.48, 10.81, 9.64], [-2.07, 4.09, 11.49], [5.07, 6.69, 11.61], [-4.39, 3.35, 11.62], [0.58, 7.61, 11.67], [-5.45, 4.27, 13.6], [-2.8, 10.04, 13.7], [-5.34, 6.7, 13.7], [3.92, 7.45, 13.81], [0.44, 7.45, 15.7], [0.68, 10.04, 15.8], [-3.73, 13.39, 15.8], [-1.97, 4.27, 15.91], [-1.04, 0.92, 17.8], [-5.34, 6.7, 17.91], [-2.8, 10.04, 17.91], [-0.49, 10.8, 18.01], [-2.1, 4.1, 19.9], [-3.73, 13.39, 20.01], [0.68, 10.04, 20.01], [0.57, 7.61, 20.11], [-5.45, 4.27, 22.01], [-2.8, 10.04, 22.11], [-5.34, 6.7, 22.11], [3.92, 7.45, 22.21], [0.54, 7.33, 24.19], [0.76, 9.95, 24.15], [5.03, 6.73, 24.23], [-1.91, 4.23, 24.38], [-0.96, 0.91, 26.32], [-5.41, 6.91, 26.23], [-2.76, 10.07, 26.05], [-0.52, 10.98, 26.14], [-2.18, 3.75, 28.54], [-2.78, 6.39, 28.49], [0.37, 10.13, 28.24], [-0.09, 7.64, 27.96], [-0.37, 7.04, 41.06], [-2.16, 9.2, 40.42], [-2.89, 6.05, 39.89], [-4.68, 8.15, 39.93], [-4.57, 3.8, 39.56], [-6.31, 6.2, 38.84], [0.15, 7.8, 38.42], [-1.65, 10.24, 38.0], [-1.55, 5.67, 37.62], [-3.19, 7.96, 37.25], [-4.02, 4.47, 36.77], [-5.58, 6.76, 36.3], [-0.47, 8.94, 35.99], [-2.26, 11.39, 35.56], [-0.97, 6.33, 35.06], [-2.77, 8.73, 34.68], [-2.73, 4.24, 34.3], [-4.31, 6.54, 33.8], [-0.09, 9.77, 33.42], [-6.77, 5.35, 32.95], [-1.65, 7.5, 32.7], [-3.48, 9.91, 32.28], [-2.12, 4.87, 31.66], [-3.68, 7.29, 31.05], [1.35, 9.44, 31.03], [-5.46, 4.96, 30.61], [-1.08, 8.43, 30.26], [-2.86, 10.51, 29.76], [-4.77, 10.39, 41.06], [2.25, 5.85, 40.42], [1.52, 2.7, 39.89], [-0.27, 4.8, 39.93], [-0.16, 0.46, 39.56], [-1.9, 2.85, 38.84], [-4.26, 11.15, 38.42], [2.76, 6.9, 38.0], [-5.96, 9.02, 37.62], [1.22, 4.62, 37.25], [0.38, 1.12, 36.77], [-1.17, 3.41, 36.3], [3.94, 5.59, 35.99], [2.15, 8.04, 35.56], [-5.38, 9.68, 35.06], [1.64, 5.38, 34.66], [-7.14, 7.59, 34.27], [0.11, 3.18, 33.85], [4.31, 6.38, 33.39], [-2.28, 1.97, 32.96], [2.73, 4.13, 32.61], [0.95, 6.59, 32.28], [-6.44, 8.18, 31.6], [0.49, 4.05, 31.14], [-3.26, 12.82, 30.93], [-1.04, 1.83, 30.42], [3.16, 4.86, 30.03], [1.64, 7.2, 29.7]], "largest_force_eV_per_A": 0.026}, "notes_on_the_results": {"warnings": ["The joined cell has rearranged, moving an atom of Ge in MgGeAs₂ by 1.5 Å, and another search could end elsewhere."]}, "run_times": ["structure search with the learned potential PET-MAD and D3 (144 atoms): 394 s on 16 vCPUs (AMD EPYC).", "r²SCAN+rVV10 potentials and edges of a bulk crystal in our DFT code (8 atoms): 6 s on 16 vCPUs (AMD EPYC).", "HSE06 band edges of a bulk crystal in our DFT code (8 atoms): 21 s on 16 vCPUs (AMD EPYC).", "r²SCAN+rVV10 relaxation of a slab in our DFT code, 5 runs (56 to 144 atoms): 53 to 492 s each on 16 vCPUs (AMD EPYC, Intel Xeon).", "r²SCAN+rVV10 single point of a slab in our DFT code, 2 runs (144 atoms): 247 to 1,233 s each on 60 vCPUs (AMD EPYC, Intel Xeon).", "r²SCAN+rVV10 single point of a slab in our DFT code, 3 runs (56 to 88 atoms): 60 to 185 s each on 16 vCPUs (AMD EPYC)."]}